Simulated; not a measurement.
{"formula": "Ba5Ru3O12", "space_group": "Pnma", "property": "magnetic ordering temperature, exchange couplings and magnons", "method": {"name": "r²SCAN linear response, with a classical Monte Carlo", "program": "The DFT code and UppASD 6.0.2"}, "notes": ["These values belong to the calculated collinear order, which may well not be the real one, and another order would have others.", "The spins are turned slightly, with all the electrons free to relax, and the energy is mapped on E = −Σ J e·e over pairs of unit vectors, so a positive J favours parallel spins.", "The model leaves out anisotropy, which can hold a collinear order against a small gain.", "The Curie–Weiss temperature is much rougher than an ordering temperature, and can have the wrong sign where couplings compete.", "A coupling's neighbours are the number of such pairs that an atom of its first site has, on average.", "An element's sites are numbered as they come in the structure.", "The remaining notes are on the crystal's structure and ground state.", "r²SCAN can choose the wrong magnetic order, or give one to a crystal that really has none."], "caution": "Some of these results are doubtful; see the notes after them.", "structure": {"cell": {"a": 10.93, "b": 5.883, "c": 19.743}, "sites": [["Ba", "4c", 0.0255, 0.25, 0.0734], ["Ba", "4c", 0.0447, 0.25, 0.6763], ["Ba", "4c", 0.1841, 0.25, 0.8694], ["Ba", "4c", 0.1986, 0.25, 0.2453], ["Ba", "4c", 0.3873, 0.25, 0.0301], ["Ru", "4c", 0.1938, 0.25, 0.4301], ["Ru", "4c", 0.2838, 0.25, 0.5573], ["Ru", "4c", 0.3784, 0.25, 0.6727], ["O", "4c", 0.1086, 0.25, 0.5231], ["O", "4c", 0.2815, 0.25, 0.7522], ["O", "4c", 0.3089, 0.25, 0.3597], ["O", "4c", 0.4637, 0.25, 0.5802], ["O", "8d", 0.0177, 0.5205, 0.205], ["O", "8d", 0.0965, 0.0164, 0.3954], ["O", "8d", 0.1924, 0.5258, 0.9836], ["O", "8d", 0.2429, 0.5158, 0.1295]], "relaxed_in": "r²SCAN", "starting_structure": "a guess, made by putting other elements into another crystal's structure, and relaxing or resizing it with learned potentials"}, "values": {"neel_temperature_K": null, "mean_field_temperature_K": null, "curie_weiss_temperature_K": -244, "model_keeps_the_order": false, "magnon_bandwidth_meV": null, "mean_spins_with_what_they_induce_μB": {"Ru1": 2.84, "Ru2": 1.37, "Ru3": 2.46}, "chief_couplings": [{"pair": "Ru2–Ru3", "distance_Å": 2.5, "neighbours": 1, "spins": "opposed", "J_meV": -89.3}, {"pair": "Ru1–Ru2", "distance_Å": 2.7, "neighbours": 1, "spins": "opposed", "J_meV": -28.1}, {"pair": "Ru1–Ru3", "distance_Å": 5.2, "neighbours": 1, "spins": "parallel", "J_meV": 3.5}, {"pair": "Ru1–Ru3", "distance_Å": 5.89, "neighbours": 2, "spins": "opposed", "J_meV": -1.4}, {"pair": "Ru1–Ru3", "distance_Å": 5.93, "neighbours": 2, "spins": "opposed", "J_meV": -2.4}, {"pair": "Ru1–Ru1", "distance_Å": 5.85, "neighbours": 2, "spins": "opposed", "J_meV": -4.5}]}, "ground_state": {"method": "r²SCAN", "program": "dft", "energy_above_hull_meV_per_atom": 0, "magnetic_order": "antiferromagnetic"}, "notes_on_the_results": {"notes": ["With all its spins parallel, the crystal lies 29 meV per spin above this order in r²SCAN, which is far less than in the model. So its spins don't follow the model, and none of these values can be relied on.", "In this calculation it is an insulator, with a gap of 0.51 eV. That is judged on a k-mesh, between whose points so narrow a gap may close. The moments on O2 (0.18 μB), O3 (0.23 μB), O5 (0.24 μB) and O6 (0.26 μB) count as induced, and not as spins. Induced moments are by Hirshfeld's partitioning.", "All of one atom's couplings add up to: Ru1 +43.4, Ru2 +114, Ru3 +97.9 meV. In such a sum each counts as positive where it favours this order. The model fades them out between 7 and 14 Å, and each sum is of the faded ones, though the chief couplings are given whole. In the model, parallel spins lie 86 meV per spin above this order, with the structure held.", "Cooled in UppASD, the model ends in a spiral or canted state, 0.55 meV per spin below this order. That gain is 1.3% of the cooled state's energy. In that state the Ru1–Ru1 pairs at 5.88 Å that are parallel in this order have a mean cosine of −0.31, and the Ru1–Ru3 pairs at 5.93 Å that are opposed in this order have a mean cosine of −0.59.", "In a classical Monte Carlo (UppASD) the cooled state orders at 32 K, against 377 K in mean field. Since that state isn't the collinear order that was calculated, neither of its temperatures is given as a value. Many other orders have almost the same energy, and the order in which the simulated sample began may only be frozen in, so the Monte Carlo's figure is an upper bound.", "The response is on a k-mesh of 30 points, with a smearing of 0.05 eV.", "With the same couplings, quantum spins that all had one S would have mean-field and Curie–Weiss temperatures (S + 1)/S times as large as these classical ones. But the model's moments differ in size, and if the real spins do too, no such factor holds.", "The remaining notes are on the crystal's structure and ground state.", "Without a U, the gap in r²SCAN of a compound with moments on an open d shell can be several times too narrow.", "The ground state leaves out spin–orbit coupling, which is strong on Ru, and can change or remove the moments, and with them the order and any gap."]}, "run_times": {"this_property": ["r²SCAN single point (80 atoms, 12 k-points, spin-polarised, light settings): 37 s on 16 vCPUs (AMD EPYC).", "r²SCAN single point with exchange couplings (80 atoms, 30 k-points, spin-polarised): 14 min on 60 vCPUs (Intel Xeon).", "UppASD, classical Heisenberg Monte Carlo temperature scan with the model's ground state (12 spins and 660 couplings per cell, supercells of some thousands of spins): 3.0 min on 2 vCPUs (AMD EPYC).", "Together these used 15 vCPU-hours."]}}